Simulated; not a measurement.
{"series": "Adsorption of AcOH on monoclinic HfO₂(-111), beyond DFT", "what_changes": "how the surface is ended", "about": "These values are gathered from the members' own records, and the series may have further members that aren't given here. A pair of members is compared in the methods that have both. The methods disagree on it if two put it in opposite orders, each by more than any stated margin, and it's otherwise too close to tell if one is within that margin. Signs are counted likewise. A percentage is null where the mean size is within the margin. Agreement between methods doesn't show that they're right.", "quantities": [{"quantity": "adsorption energy, in eV", "methods_and_checks": ["Plane-wave PAW DFT, with one adsorbate in a periodic slab's cell. A learned potential proposed the poses, r²SCAN+rVV10 relaxed the best, and the other functionals took its lowest structure, which they relaxed again on metals and left as it was elsewhere, so another form may be lower in them. Each value is for the lowest structure found in which the adsorbate stays whole, counted from the clean slab and the free adsorbate, and is negative for binding. A member that reacted in every start, or in effect in its lowest structure, is missing. Reactions weren't searched for and no barrier was calculated, so a member with no remark on a lower product may be only metastable too. Members can also differ in their cell, as each one's coverage shows, and unlike surfaces in their slab's thickness and in how fully they're ended. The methods beyond DFT are single points on r²SCAN+rVV10's structures. The RPA takes the whole slab and PBEsol's orbitals, and rSE adds renormalised single excitations. A CCSD(T)-corrected value is RPA+rSE's on the slab, or failing that r²SCAN+rVV10's, plus CCSD(T)'s difference from it on a capped cluster."], "members": [{"member": "bare monoclinic HfO₂(-111)", "note": "0.8 per nm²; O bonded to the surface's Hf at 2.10 Å; the search also met a lower product of a reaction, at -2.98 eV in r²SCAN+rVV10; in RPA+rSE its class is unchecked against measurements", "RPA+rSE": -1.69, "RPA": -1.52, "r²SCAN+rVV10": -1.73, "rev-vdW-DF2": -1.38, "RPBE-D3": -0.91, "HSE06-D3": -1.66, "ωB97M-V": -1.8}, {"member": "chlorinated monoclinic HfO₂(-111), with 2.3 terminal Cl and 6.9 bridging Cl per nm²", "note": "0.8 per nm²; O bonded to the surface's Hf at 2.24 Å, hydrogen-bonded; in r²SCAN+rVV10 its class is unchecked against measurements; in RPA+rSE its class is unchecked against measurements", "RPA+rSE": -0.71, "RPA": -0.53, "r²SCAN+rVV10": -0.68, "rev-vdW-DF2": -0.55, "RPBE-D3": -0.26, "HSE06-D3": -0.65, "ωB97M-V": -0.68}, {"member": "fluorinated monoclinic HfO₂(-111), with 18.3 F per nm²", "note": "0.8 per nm²; O bonded to the surface's Hf at 2.16 Å, hydrogen-bonded, with 1 Hf–F bond of the slab opened; counted from a metastable form of the clean slab; in r²SCAN+rVV10 its class is unchecked against measurements; in RPA+rSE its class is unchecked against measurements", "RPA+rSE": -1.42, "RPA": -1.36, "r²SCAN+rVV10": -1.51, "rev-vdW-DF2": -1.26, "RPBE-D3": -0.94, "HSE06-D3": -1.5, "ωB97M-V": -1.51}, {"member": "hydroxylated monoclinic HfO₂(-111), with 2.3 terminal OH and 2.3 bridging OH per nm²", "note": "0.8 per nm²; O bonded to the surface's Hf at 2.18 Å, hydrogen-bonded; the search also met a lower product of a reaction, at -2.51 eV in r²SCAN+rVV10; in r²SCAN+rVV10 its class is unchecked against measurements; in RPA+rSE its class is unchecked against measurements", "RPA+rSE": -1.6, "RPA": -1.43, "r²SCAN+rVV10": -1.68, "rev-vdW-DF2": -1.46, "RPBE-D3": -1.28, "HSE06-D3": -1.63, "ωB97M-V": -1.64}, {"member": "hydroxylated monoclinic HfO₂(-111), with 2.3 terminal OH, 2.3 bridging OH and 2.3 H₂O per nm²", "note": "0.8 per nm²; O bonded to the surface's Hf at 2.26 Å, hydrogen-bonded; the search also met a lower product of a reaction, at -1.80 eV in r²SCAN+rVV10; in r²SCAN+rVV10 its class is unchecked against measurements; in RPA+rSE its class is unchecked against measurements", "RPA+rSE": -1.39, "RPA": -1.24, "r²SCAN+rVV10": -1.52, "rev-vdW-DF2": -1.29, "RPBE-D3": -1.12, "HSE06-D3": -1.44, "ωB97M-V": -1.45}], "agreement": {"margin": 0.05, "all methods": {"on_each_member's_sign": {"agree": 5, "disagree": 0}, "on_each_pair's_order": {"agree": 6, "disagree": 3, "too_close_to_tell": 1}}, "RPA against RPA+rSE": {"on_each_member's_sign": {"agree": 5, "disagree": 0}, "on_each_pair's_order": {"agree": 9, "disagree": 0, "too_close_to_tell": 1}, "mean_difference": 0.146, "mean_absolute_difference_as_percent_of_the_mean_size": 10.7, "mean_absolute_difference_in_changes_between_members_as_percent_of_their_mean_size": 12.0}, "r²SCAN+rVV10 against RPA+rSE": {"on_each_member's_sign": {"agree": 5, "disagree": 0}, "on_each_pair's_order": {"agree": 8, "disagree": 0, "too_close_to_tell": 2}, "mean_difference": -0.062, "mean_absolute_difference_as_percent_of_the_mean_size": 5.4, "mean_absolute_difference_in_changes_between_members_as_percent_of_their_mean_size": 17.1}, "rev-vdW-DF2 against RPA+rSE": {"on_each_member's_sign": {"agree": 5, "disagree": 0}, "on_each_pair's_order": {"agree": 8, "disagree": 1, "too_close_to_tell": 1}, "mean_difference": 0.174, "mean_absolute_difference_as_percent_of_the_mean_size": 12.8, "mean_absolute_difference_in_changes_between_members_as_percent_of_their_mean_size": 20.3}, "RPBE-D3 against RPA+rSE": {"on_each_member's_sign": {"agree": 5, "disagree": 0}, "on_each_pair's_order": {"agree": 6, "disagree": 2, "too_close_to_tell": 2}, "mean_difference": 0.46, "mean_absolute_difference_as_percent_of_the_mean_size": 33.8, "mean_absolute_difference_in_changes_between_members_as_percent_of_their_mean_size": 54.4}, "HSE06-D3 against RPA+rSE": {"on_each_member's_sign": {"agree": 5, "disagree": 0}, "on_each_pair's_order": {"agree": 8, "disagree": 0, "too_close_to_tell": 2}, "mean_difference": -0.014, "mean_absolute_difference_as_percent_of_the_mean_size": 3.7, "mean_absolute_difference_in_changes_between_members_as_percent_of_their_mean_size": 16.6}, "ωB97M-V against RPA+rSE": {"on_each_member's_sign": {"agree": 5, "disagree": 0}, "on_each_pair's_order": {"agree": 9, "disagree": 0, "too_close_to_tell": 1}, "mean_difference": -0.054, "mean_absolute_difference_as_percent_of_the_mean_size": 4.8, "mean_absolute_difference_in_changes_between_members_as_percent_of_their_mean_size": 15.2}}}]}